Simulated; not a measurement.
{"formula": "Tc2O3Cl4", "space_group": "C2/m", "property": "plasma frequency and Fermi velocity", "method": {"name": "r²SCAN+rVV10", "program": "The DFT code and BoltzTraP2 26.3.1", "known_error": "In our tests on 28 metals, its plasma frequencies missed the measured ones by 13% in the median and were mostly too high, most of all in the magnets Fe and FeSn, at 1.7 and 2.6 times the measured."}, "notes": ["BoltzTraP2 interpolated the bands from 861 irreducible k-points. The sums over the Fermi surface are at 300 K, without spin–orbit coupling. The plasma frequency is Drude's, unscreened. All electrons are taken to have one mean free path λ, which isn't calculated. Correlations that make electrons heavier are left out.", "These are the figures of the magnetic order that is given, and can change much with that order.", "The remaining notes are on the crystal's structure and ground state.", "Without a U, r²SCAN+rVV10 can turn an insulating oxide or halide with moments into a metal.", "r²SCAN+rVV10 can give a metal moments that are too large, or that the real one lacks, and can choose the wrong order."], "caution": "Some of these results are doubtful; see the notes after them.", "values": {"plasma_frequency_eV": 2.72, "rms_fermi_velocity_1e5_m_per_s": 7.22, "resistivity_times_mean_free_path_1e-16_ohm_m2": 47.7, "lowest_plasma_frequency_eV": 0.04, "highest_plasma_frequency_eV": 4.72, "resistivity_times_mean_free_path_along_best_axis_1e-16_ohm_m2": 15.9, "resistivity_times_mean_free_path_along_worst_axis_1e-16_ohm_m2": null}, "structure": {"cell": {"a": 15.019, "b": 3.696, "c": 6.659, "beta": 99.85}, "sites": [["Tc", "4i", 0.0519, 0, 0.2683], ["O", "2a", 0, 0, 0], ["O", "4i", 0.4503, 0, 0.7195], ["Cl", "4i", 0.1008, 0, 0.6386], ["Cl", "4i", 0.1979, 0, 0.2213]], "relaxed_in": "r²SCAN+rVV10", "starting_structure": "a guess, made by putting other elements into another crystal's structure, and relaxing or resizing it with learned potentials"}, "ground_state": {"method": "r²SCAN+rVV10", "program": "dft", "energy_above_hull_meV_per_atom": 0, "magnetic_order": "antiferromagnetic"}, "notes_on_the_results": {"notes": ["The plasma frequency is 4.72 eV along b, 0.09 along a and 0.04 normal to the ab plane, with a root mean square of 2.72. On their own k-mesh, these sums have 0.11 states per eV and atom at the Fermi level.", "The resistivity times λ is 15.9 × 10⁻¹⁶ Ω m² along b, 41000 along a and over 100000 normal to the ab plane, with a harmonic mean of 47.7. A product of over 999 isn't given as a value, since it is only rough, and the k-mesh's noise can make it far too low.", "A plasma frequency under 0.2 eV may be mostly the k-mesh's noise.", "Its free electrons move almost only along one direction. Such a metal often opens a gap by a Peierls distortion, which needs a larger cell or less symmetry than the relaxation allows."]}, "run_times": {"this_property": ["r²SCAN+rVV10 single point with band energies, 5 runs (9 atoms, 560 k-points, spin-polarised): from 43 s (bands at 128 k-points) to 1.9 min (bands at 861 k-points) on 16 vCPUs (Intel Xeon), summing to 5.8 min.", "BoltzTraP2, band interpolation and Boltzmann transport, 3 runs (9 atoms, 6 bands): from 3 s (128 irreducible k-points) to 6 s (861 irreducible k-points) on 4 vCPUs (AMD EPYC), summing to 12 s.", "Together these used 93 vCPU-minutes."]}}